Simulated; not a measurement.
{"material": "Fd-3m LuIr₂(100) on I4/mmm Sr₂TiO₄(001)", "family": "metals on semiconductors and insulators", "design": {"substrate": "Sr2TiO4", "film": "LuIr2", "fit": 1}, "method": "One abrupt interface between two stoichiometric slabs in vacuum, at 0 K, with the film strained to the substrate. Indices are on the axes of each space group's standard setting. Each crystal was relaxed beforehand in r²SCAN+rVV10 in VASP. The learned potential PET-MAD ranked its faces and endings, and with D3 chose the arrangement, and but for magnetic metals and some other magnets set the film's thinning and inner displacements and each slab's far face, which DFT holds as they are. r²SCAN+rVV10 in our DFT code (PAW, 480 eV, dipole correction) relaxed up to 6 Å on each side of the interface, and the same atoms of each slab alone, for up to three pairs of endings. The values are those of the pair with the highest work of separation less the cost of its two cuts, which is the potential's less what the bare slabs gain in DFT. Band edges are those of the unstrained bulk crystals in HSE06, plus any spin–orbit shift from r²SCAN in VASP, lined up by the atoms' potentials in each slab's middle, and followed to the interface along any field there.", "check_against_measurements": {"summary": "The barriers were compared with published measurements on 249 pairs, whatever face was measured and with a pair's two barriers related by its measured gap, and were 0.45 eV off for electrons and 0.53 for holes (root mean square), with the largest misses on wide gaps. Their differences between two substrates under one metal beat predicting none, though for electrons only narrowly without the gaps of over 5 eV, but those between two metals on one substrate didn't: they were 0.44 eV off against 0.38, though 70% of those measured at 0.2 eV or more had the right sign. The works were compared with those of 62 pairs, mostly from liquid drops on ceramics or glass and then raised by 28% (the median by which the solid metals' calculated surface energies exceed their liquids' measured surface tensions), and were 0.76 J/m² too high on average, most of all on nitrides, SiC and diamond, and their differences were worse than predicting none (1.04 against 0.54 J/m²). The dipole is unchecked. Where two metals' barriers were calculated to differ by 0.65 eV or more, the measured difference was typically a third of that, so a ranking of metals is the calculation's, and may not hold in real contacts. The 25 electron barriers that were calculated at 0.6 eV or less, with 1.5 eV or more for holes, were 0.5 eV too low on average. About a fifth of the library was added after this comparison: most of its magnets, ordered alloys and semimetals, every crystal of over 24 atoms, and those with Pr, Nd or a noble gas. Eleven electron barriers with those metals, seven of them Cr's, were then 0.77 eV off, or 0.43 without Cr on BN, which was 2.2 eV too low. Three more were stopped unfinished.", "properties": {"electron barrier": {"bar": "missed, with an error in a change of substrate of 0.63 eV, against a bar of 0.40 and 1.31 for predicting no change", "least_change_taken_as_resolved": "0.65 eV"}, "hole barrier": {"bar": "missed, with an error in a change of substrate of 0.80 eV, against a bar of 0.40 and 1.71 for predicting no change", "least_change_taken_as_resolved": "0.8 eV"}}, "failed": {"a barrier's change between two metals on one substrate": "an error of 0.44 eV, against a bar of 0.40 and 0.38 for predicting no change", "work of separation": "an error in a change of 1.04 J/m², against a bar of 0.45 and 0.54 for predicting no change"}}, "known_limit": "Against measurements of liquid metals on crystals with a gap, this method's works of separation did worse than predicting no change. They are those of ideal, clean faces, and can be many times the measured ones, above all on diamond, SiC and nitrides. Where our DFT code holds a lanthanide's 4f shell in the core, it uses pslibrary's PAW files with an added f projector. That projector was set by agreement with VASP, so a repeat in VASP isn't wholly independent. Our DFT code often warns that a k-mesh, which is shifted off Γ, lacks the crystal's symmetry. For 107 bulk crystals with that warning, the HSE06 gaps were within 0.1 eV of VASP's. Its effect on the slabs is untested.", "warnings": ["The 4f electrons of Lu are held in the core, as for a trivalent atom, by pslibrary's PAW files with an added f projector that was set by agreement with VASP.", "Nothing tests how far the two crystals would react in time, or whether this interface could be grown. Other faces, endings or oxygen contents can give very different values."], "caution": "Some of these results are doubtful; see the notes after them.", "substrate": {"formula": "Sr2TiO4", "space_group": "I4/mmm", "lattice_lengths_A": [3.881, 3.881, 12.579], "face": "(001)", "cells_in_the_ending": 1, "outer_planes_before_relaxing": "SrO, TiO₂ at 2.0 Å", "on_the_relaxed_bare_face": "each element's outermost atom lies at a depth of 0.0 Å for O, 0.2 Å for Sr and 1.9 Å for Ti", "hse06_gap_eV": 3.53, "r2scan_rvv10_gap_without_spin_orbit_coupling_eV": 2.43, "spin_orbit_coupling_included": true, "bare_ionisation_energy_eV": 4.84, "bare_electron_affinity_eV": 1.31}, "film": {"formula": "LuIr2", "space_group": "Fd-3m", "lattice_lengths_A": [7.431, 7.431, 7.431], "face": "(100)", "cells_in_the_ending": 1, "outer_planes_before_relaxing": "Ir, Lu at 0.9 Å, Ir₂ at 1.9 Å, Lu at 2.8 Å (the cut goes through a plane of Ir₂, and leaves it partly filled, with Ir)", "on_the_relaxed_bare_face": "each element's outermost atom lies at a depth of 0.0 Å for Ir and 0.6 Å for Lu", "note": "The lattice lengths are the unstrained crystal's, and the bare levels the strained film's.", "bare_work_function_eV": 4.02}, "fit": "1 cell of LuIr₂(100) on 2 of Sr₂TiO₄(001), with [01-1] along [1-10], in 30.1 Å² and 63 atoms; the film is strained by +4.5% and +4.5% in the plane and −4.9% along its normal", "values": {"electron_barrier_eV": 0.17, "hole_barrier_eV": 3.36, "work_of_separation_J_per_m2": 1.87, "shortest_distance_across_A": 1.99, "interface_dipole_eV": 2.54}, "standard_errors": {"work_of_separation_J_per_m2": 0.09, "electron_barrier_eV": 0.23, "hole_barrier_eV": 0.23, "interface_dipole_eV": 0.46, "shortest_distance_across_A": 0.04}, "definitions": {"electron_barrier_eV": "The substrate's conduction edge less the Fermi level.", "hole_barrier_eV": "The Fermi level less the substrate's valence edge.", "work_of_separation_J_per_m2": "The energy to part the interface into two relaxed slabs, with the film still strained.", "shortest_distance_across_A": "The shortest distance between an atom of the substrate and one of the film.", "interface_dipole_eV": "How far joining raises the film's levels against the substrate's, from where a common vacuum level puts them.", "standard_errors": "Rough allowances for tied endings, a field in a slab, charge in r²SCAN's bands or a semimetal's gap on the k-mesh. They aren't statistical, and leave out the method's own error."}, "search": ["the learned potential PET-MAD, with D3's dispersion, relaxed 30 placings of 3 pairs of endings, and has a work of separation of 1.99 J/m² for this one", "Sr₂TiO₄ ends, before relaxing and in one cell of its face, in SrO, TiO₂ at 2.0 Å", "LuIr₂ ends, before relaxing and in one cell of its face, in Ir, Lu at 0.9 Å, Ir₂ at 1.9 Å, Lu at 2.8 Å (the cut goes through a plane of Ir₂, and leaves it partly filled, with Ir)"], "other_endings": ["in the same DFT with LuIr₂ ending in Lu, Ir₂ at 0.9 Å, Lu at 1.9 Å, Ir₂ at 2.8 Å, which ranks 0.00 J/m² behind: electron barrier 0.40 eV, hole barrier 3.14 eV, dipole +1.70 eV and work of separation 1.69 J/m², with a bare work function of 3.41 eV for LuIr₂ and Lu–O nearest across (its joined cell's furthest atom, of Lu, moved 0.30 Å; less sure, for charge in r²SCAN's own bands)", "in the same DFT with LuIr₂ ending in Ir₂, Lu at 0.9 Å, Ir₂ at 1.9 Å, Lu at 2.8 Å, which ranks 0.19 J/m² behind: electron barrier 0.17 eV, hole barrier 3.36 eV, dipole +3.39 eV and work of separation 1.51 J/m², with a bare work function of 4.88 eV for LuIr₂ and Ir–O nearest across (its joined cell's furthest atom, of Ir, moved 0.61 Å; less sure, for charge in r²SCAN's own bands)", "another pair of endings ties with the first, in this ranking or in the potential's alone, so its values could have come first"], "bonding": "shortest distance across 1.99 Å (Ir–O, the film's atom first); contacts within 1.17 times their covalent radii and 0.7 Å of both atoms' shortest: Ir–O 3.3 per nm² at 1.99 Å, Lu–O 3.3 per nm² at 2.13 Å, Ir–Sr 6.6 per nm² at 3.92 Å", "structure": {"cell_A": [[3.881, 3.881, 0.0], [-3.881, 3.881, 0.0], [0.0, 0.0, 43.2]], "symbols": "O Sr Ti O O Sr O O Sr Ti O O Sr O O Sr Ti O O Sr O O Sr Ti O O Sr O O Sr Ti O O Sr O O Sr Ti O O Sr O Ir Lu Ir Ir Lu Ir Ir Lu Ir Ir Lu Ir Ir Lu Ir Ir Lu Ir Ir Lu Ir", "substrate_atoms": 42, "positions_from_the_learned_potential_A": [[3.87, 3.88, 6.55], [1.95, 1.95, 6.72], [0.0, 0.0, 8.49], [-1.94, 3.88, 8.51], [-0.0, 1.94, 8.5], [1.94, 1.94, 10.35], [3.88, 3.88, 10.5], [1.94, 1.94, 12.82], [0.0, 0.0, 12.98], [1.94, 1.94, 14.81], [0.0, 1.94, 14.81], [-1.94, 3.88, 14.81], [0.0, 0.0, 16.64], [1.94, 1.94, 16.8], [0.06, 7.7, 19.14], [-1.92, 5.8, 19.27], [-0.02, 0.02, 21.05], [-1.95, 3.89, 21.2], [-0.0, 1.92, 21.02], [-1.88, 5.76, 23.03], [-0.1, 0.12, 23.27], [-0.01, 3.88, 6.55], [-1.94, 1.95, 6.72], [0.0, 3.89, 8.49], [1.94, 3.88, 8.51], [-0.0, 5.82, 8.5], [-1.94, 1.94, 10.35], [-0.0, 3.88, 10.5], [-1.94, 1.94, 12.82], [0.0, 3.88, 12.98], [-1.94, 1.94, 14.81], [0.0, 5.82, 14.81], [1.94, 3.88, 14.81], [0.0, 3.88, 16.64], [-1.94, 1.94, 16.8], [-0.04, 3.93, 19.12], [1.92, 5.84, 19.26], [0.01, 3.86, 21.06], [1.96, 3.89, 21.03], [-0.0, 5.84, 21.2], [-2.03, 2.04, 22.96], [0.16, 3.71, 22.96], [1.82, 3.45, 36.65], [-0.78, 4.73, 36.06], [-1.71, 1.72, 35.23], [-3.79, 3.8, 35.24], [1.03, 2.65, 34.32], [-1.75, 3.76, 33.56], [0.2, 5.71, 33.5], [3.03, 4.66, 32.63], [-1.76, 5.69, 31.73], [0.18, 3.76, 31.74], [-2.73, 2.78, 30.85], [2.09, 3.73, 29.95], [0.15, 1.79, 30.0], [-0.74, 4.66, 29.09], [-1.78, 1.82, 28.2], [-3.71, 3.75, 28.23], [1.26, 2.63, 27.3], [-1.72, 3.75, 26.48], [0.17, 5.64, 26.48], [-0.43, 0.44, 25.38], [0.2, 3.71, 24.92]], "relaxed_positions_A": [[3.87, 3.88, 6.55], [1.95, 1.95, 6.72], [0.0, 0.0, 8.49], [-1.94, 3.88, 8.51], [-0.0, 1.94, 8.5], [1.94, 1.94, 10.35], [3.88, 3.88, 10.5], [1.94, 1.94, 12.82], [0.0, 0.0, 12.98], [1.94, 1.94, 14.81], [0.0, 1.94, 14.81], [-1.94, 3.88, 14.81], [0.0, 0.0, 16.64], [1.94, 1.94, 16.8], [0.06, 7.7, 19.11], [-1.92, 5.81, 19.27], [-0.03, 0.03, 21.02], [-1.96, 3.89, 21.19], [-0.01, 1.92, 21.0], [-1.9, 5.78, 22.99], [-0.14, 0.15, 23.3], [-0.01, 3.88, 6.55], [-1.94, 1.95, 6.72], [0.0, 3.89, 8.49], [1.94, 3.88, 8.51], [-0.0, 5.82, 8.5], [-1.94, 1.94, 10.35], [-0.0, 3.88, 10.5], [-1.94, 1.94, 12.82], [0.0, 3.88, 12.98], [-1.94, 1.94, 14.81], [0.0, 5.82, 14.81], [1.94, 3.88, 14.81], [0.0, 3.88, 16.64], [-1.94, 1.94, 16.8], [-0.04, 3.93, 19.1], [1.92, 5.84, 19.26], [0.01, 3.87, 21.06], [1.96, 3.89, 21.01], [-0.0, 5.84, 21.2], [-2.03, 2.04, 22.96], [0.17, 3.7, 22.95], [1.82, 3.46, 36.66], [-0.78, 4.74, 36.08], [-1.71, 1.73, 35.25], [-3.79, 3.81, 35.26], [1.03, 2.67, 34.34], [-1.75, 3.78, 33.58], [0.2, 5.73, 33.52], [3.03, 4.67, 32.64], [-1.76, 5.71, 31.75], [0.18, 3.77, 31.75], [-2.73, 2.8, 30.87], [2.07, 3.71, 29.92], [0.18, 1.83, 29.96], [-0.73, 4.66, 29.11], [-1.78, 1.82, 28.21], [-3.71, 3.74, 28.25], [1.26, 2.62, 27.27], [-1.73, 3.74, 26.48], [0.17, 5.64, 26.49], [-0.45, 0.45, 25.38], [0.21, 3.7, 24.94]], "largest_force_eV_per_A": 0.024}, "notes_on_the_results": {"warnings": ["The Fermi level has reached r²SCAN's own conduction band, whose carriers hold it back, so the barriers are less sure. The edges are read just behind the relaxed atoms."]}, "run_times": ["structure search with the learned potential PET-MAD and D3 (63 atoms): 122 s on 16 vCPUs (AMD EPYC).", "r²SCAN+rVV10 potentials and edges of a bulk crystal in our DFT code (7 atoms): 4 s on 16 vCPUs (AMD EPYC).", "HSE06 band edges of a bulk crystal in our DFT code (7 atoms): 5 s on 16 vCPUs (AMD EPYC).", "r²SCAN+rVV10 relaxation of a slab in our DFT code, 6 runs (21 to 63 atoms): 53 to 2,750 s each on 16 vCPUs (AMD EPYC, Intel Xeon).", "r²SCAN+rVV10 single point of a slab in our DFT code, 6 runs (21 to 63 atoms): 38 to 885 s each on 16 vCPUs (AMD EPYC, Intel Xeon).", "r²SCAN+rVV10 relaxation of a slab in our DFT code (42 atoms): 114 s on 16 vCPUs (Intel Xeon).", "r²SCAN+rVV10 single point of a slab in our DFT code (42 atoms): 70 s on 16 vCPUs (Intel Xeon)."]}